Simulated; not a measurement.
{"property": "nucleation of a metal on a surface: a small cluster, flat against heaped", "metal": "Mo", "atoms": 4, "substrate": "Mo(110)", "series": ["Mo clusters on Mo(110), by the number of atoms", "Clusters of 4 atoms on Mo(110), by the metal", "Clusters of 4 Mo atoms, by the substrate"], "slab": "The slab was cut from the bulk crystal, and its lowest 48 atoms are held. Its cell has 96 atoms.", "method": "Plane-wave PAW DFT, with a dipole correction, a 3×3 k-mesh and 0.15 eV of Gaussian smearing, from which the energies are extrapolated to none. r²SCAN+rVV10 (cutoff 450 eV) chose the structures. RPBE (420 eV) and PBEsol (420 eV) relaxed those again wherever they give a value, with no wider search. Each of these has its own lattice constant. In the DFT code each final energy had a search for lower electronic states with collinear spins, which doesn't try every magnetic order. There is no spin–orbit, zero-point or thermal term, and no vibrations were calculated. The free atom is in each method's lowest state, which needn't be the real atom's.", "search": "The learned potentials PET-MAD-S v1.6.0 and PET-OMat-S v1.0.0 (with D3) relaxed 216 random, grown and altered starts, and any that split or came within 4.3 Å of its periodic image was dropped. r²SCAN+rVV10 at 450 eV on a 2×2 k-mesh shifted off Γ began to relax 10 of their low structures, and went on with 3, of which 2 had the full settings. A potential also chose some of the relaxations' steps, but every structure here ends on DFT's own forces (at most 0.06 eV/Å, or 0.08 in the other relaxed methods).", "definitions": "A cluster is heaped if an atom sits on top of others, or stands over 1.2 Å above one and clearly further from the slab, so an upright one counts. Any other is called flat, and can be tilted, puckered or even three-dimensional. Either may be a saddle. One under which a bond of the slab has parted counts apart, as reacted. Reactions, alloying and defects weren't searched for. But for their difference, the energies are of the lower of flat and heaped, and a positive binding is a gain.", "known_errors": "This method missed our own marks against measurements. In r²SCAN+rVV10, dimers' binding on metals had a median error of 47% (0.09 eV; always guessing the measured median gives 34%), too strong in 6 of 14, with the right sign in 10 of 11 changes over 0.1 eV. Lone atoms' binding, nearly all on metals, had a median error of 26% (0.53 eV; always guessing the measured median gives 15%), too strong in 21 of 26, with the right sign in 48 of 62 changes over 0.1 eV. Whether the flat cluster of six is the lower gave the observed wetting in 50 of 59 pairs, and wrongly said 'wets' in 9 and 'does not wet' in 0, while guessing that metals alone are wetted gets 50. No nitride, silica or passivated face was among these. A search of twice the effort from another seed, on 25 random pairs of this sort, ended over 0.1 eV lower for 8 of 129 structures and as much higher for 1 (by at most 1.2 eV, or 11% of that one's binding against free atoms). It found 6 forms that the first hadn't, and missed 3. With a denser mesh (and a metal one layer thicker) or a wider sheet, the binding per atom of 12 clusters of four against free atoms moved by at most 0.09 eV (2%). Heaped less flat moved by at most 0.11 eV (10% of its mean size), but for one case whose new search missed the lowest heap, by 2.0 eV.", "energies_eV": {"heaped less flat, for the whole cluster (positive if flat is lower)": {"r²SCAN+rVV10": 2.34, "RPBE": 1.99, "PBEsol": 2.23}, "binding per atom, against lone adatoms": {"r²SCAN+rVV10": 0.41, "RPBE": 0.34, "PBEsol": 0.46}, "binding of the last atom, against a lone adatom": {"r²SCAN+rVV10": 0.82, "RPBE": 0.65, "PBEsol": 0.9}, "energy per atom over the bulk metal": {"r²SCAN+rVV10": 0.73, "RPBE": 0.6, "PBEsol": 0.73}, "binding per atom, against free atoms": {"r²SCAN+rVV10": 5.26, "RPBE": 5.05, "PBEsol": 6.39}, "binding against two clusters, of 2 and 2 atoms": {"r²SCAN+rVV10": 0.87, "RPBE": 0.66, "PBEsol": 0.91}}, "agreement_on_the_sign": {"heaped less flat, for the whole cluster (positive if flat is lower)": "all 3 methods agree", "binding per atom, against lone adatoms": "all 3 methods agree"}, "structures_in_r²SCAN+rVV10": {"surface_cell_ang": [[10.89, -7.7], [7.26, 10.27]], "flat": {"shape": "planar", "raised_atoms": 0, "distances_between_neighbours_ang": [2.55, 2.55, 2.55, 2.55, 2.98], "each_atom's_nearest_in_the_slab_ang": ["Mo 2.52, Mo 2.59", "Mo 2.53, Mo 2.53", "Mo 2.52, Mo 2.59", "Mo 2.53, Mo 2.53"], "heights_over_the_clean_slab's_highest_atom_but_H_ang": [2.04, 2.07, 2.04, 2.07], "largest_move_of_a_slab_atom_but_H_ang": 0.1, "bader_charge_e": -0.29, "atoms'_Hirshfeld_moments_muB": [0.0, 0.0, 0.0, 0.0], "moment_of_the_cell_muB": 0.0, "work_function_eV": 4.16, "binding_within_the_cluster_lifted_off_and_frozen_eV": 6.47, "binding_of_that_frozen_cluster_to_the_slab_eV": 14.57, "distance_to_its_periodic_image_ang": 9.2, "atoms_from_its_middle_ang": ["Mo -0.86 -1.22 -0.02", "Mo -1.69 1.19 0.02", "Mo 0.86 1.22 -0.02", "Mo 1.69 -1.19 0.02"], "nearest_slab_atoms_ang": ["Mo 0.00 0.00 -2.05", "Mo 2.74 -0.02 -1.96", "Mo 0.93 -2.58 -1.96", "Mo -2.74 0.02 -1.96", "Mo -0.93 2.58 -1.96", "Mo -1.80 -2.55 -2.03", "Mo 1.80 2.55 -2.03", "Mo 3.66 -2.59 -2.00", "Mo -3.66 2.59 -2.00"]}, "heaped": {"shape": "three-dimensional", "raised_atoms": 1, "distances_between_neighbours_ang": [2.32, 2.35, 2.35, 2.92, 2.92, 2.95], "each_atom's_nearest_in_the_slab_ang": ["Mo 3.84", "Mo 2.50, Mo 2.55, Mo 2.69", "Mo 2.50, Mo 2.55, Mo 2.68", "Mo 2.58, Mo 2.58, Mo 2.61"], "heights_over_the_clean_slab's_highest_atom_but_H_ang": [3.62, 1.97, 1.97, 2.07], "largest_move_of_a_slab_atom_but_H_ang": 0.16, "bader_charge_e": 0.1, "atoms'_Hirshfeld_moments_muB": [0.0, 0.0, 0.0, 0.0], "moment_of_the_cell_muB": 0.0, "work_function_eV": 4.17, "binding_within_the_cluster_lifted_off_and_frozen_eV": 5.45, "binding_of_that_frozen_cluster_to_the_slab_eV": 13.24, "distance_to_its_periodic_image_ang": 9.6, "atoms_from_its_middle_ang": ["Mo -0.03 0.02 1.21", "Mo -1.53 -0.73 -0.44", "Mo 0.18 1.68 -0.44", "Mo 1.38 -0.98 -0.34"], "nearest_slab_atoms_ang": ["Mo -1.13 0.80 -2.38", "Mo 1.68 0.71 -2.26", "Mo -0.11 -1.82 -2.26", "Mo 2.67 -1.89 -2.42", "Mo 0.74 3.39 -2.43", "Mo -2.95 -1.82 -2.43", "Mo -1.98 3.35 -2.35", "Mo -3.82 0.75 -2.35"]}}, "lone_adatom": {"binding_against_the_free_atom_eV": {"r²SCAN+rVV10": 4.85, "RPBE": 4.71, "PBEsol": 5.93}, "in_r²SCAN+rVV10": {"each_atom's_nearest_in_the_slab_ang": ["Mo 2.39, Mo 2.39"], "heights_over_the_clean_slab's_highest_atom_but_H_ang": [1.81], "largest_move_of_a_slab_atom_but_H_ang": 0.11, "bader_charge_e": -0.11, "atoms'_Hirshfeld_moments_muB": [0.0], "moment_of_the_cell_muB": 0.0, "work_function_eV": 4.47}}, "free_atom's_unpaired_electrons": {"r²SCAN+rVV10": 6.0, "RPBE": 6.0, "PBEsol": 6.0}, "bulk_metal_cohesive_energy_eV": {"r²SCAN+rVV10": 5.99, "RPBE": 5.65, "PBEsol": 7.12}, "clean_slab_in_r²SCAN+rVV10": {"work_function_eV": 4.75}, "other_runs": "Those of the lone adatom, the clean slab and the other references are in this pair's record of two atoms, and each smaller cluster's in its own.", "run_times": ["search for a cluster's structures on the learned potential PET-MAD-S v1.6.0 (100 atoms): 699 s on 8 vCPUs (AMD EPYC).", "search for a cluster's structures on the learned potential PET-OMat-S v1.0.0 (100 atoms): 585 s on 8 vCPUs (AMD EPYC).", "r²SCAN+rVV10 points of a first look at a cluster (first steps chosen on PET-MAD-S v1.6.0, corrected to them), in the DFT code, 7 runs (100 atoms): 369 to 658 s each on 16 vCPUs (AMD EPYC, Intel Xeon).", "r²SCAN+rVV10 points of a first look at a cluster (first steps chosen on PET-OMat-S v1.0.0, corrected to them), in the DFT code, 3 runs (100 atoms): 350 to 733 s each on 16 vCPUs (AMD EPYC, Intel Xeon).", "r²SCAN+rVV10 points that relax a cluster (first steps chosen on PET-MAD-S v1.6.0, corrected to them), in the DFT code (100 atoms): 456 s on 16 vCPUs (AMD EPYC).", "r²SCAN+rVV10 points that relax a cluster (first steps chosen on PET-MAD-S v1.6.0, corrected to them), in the DFT code, 2 runs (100 atoms): 98 to 149 s each on 8 vCPUs (AMD EPYC, Intel Xeon).", "r²SCAN+rVV10 points that relax a cluster, with the search for lower states (first steps chosen on PET-MAD-S v1.6.0, corrected to them), in the DFT code, 2 runs (100 atoms): 689 to 702 s each on 32 vCPUs (AMD EPYC, Intel Xeon).", "RPBE points that relax a cluster, with the search for lower states (first steps chosen on PET-MAD-S v1.6.0, corrected to them), in the DFT code, 2 runs (100 atoms): 197 to 282 s each on 32 vCPUs (AMD EPYC).", "PBEsol points that relax a cluster, with the search for lower states (first steps chosen on PET-MAD-S v1.6.0, corrected to them), in the DFT code, 2 runs (100 atoms): 216 to 252 s each on 32 vCPUs (AMD EPYC).", "r²SCAN+rVV10 single points of a cluster lifted off its slab, with the search for lower states, in the DFT code, 2 runs (4 atoms): 487 to 505 s each on 8 vCPUs (Intel Xeon)."]}